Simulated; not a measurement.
{"property": "segregation of a dopant, solute or vacancy to a planar fault", "host": "Ge", "host_structure": "diamond-cubic", "fault": "extrinsic stacking fault on (1 1 1)", "guest": "P on a site of Ge, neutral, with its carrier, as in a heavily doped crystal", "series": ["Guests on sites of Ge at the extrinsic stacking fault on (1 1 1) in diamond-cubic Ge"], "definition": "A segregation energy is that of the cell with the guest at a site, less that with it at the reference, 11.1 Å from the fault's middle. A negative one means that the fault binds the guest. The record is for this charge alone, which needn't be the stable one. The dopant's carrier stays in the cell, at 2.6×10²⁰ per cm³, so a shallow one stands for a heavily doped crystal, and not for a lone neutral dopant.", "method": "r²SCAN in VASP 6.6.1, with plane waves and PAW, in a fixed periodic cell of 168 sites, in which the faults lie 23 Å apart and the guest 13.9 Å from its images. The learned potential PET-MAD, which knows no charge, relaxed 24 starts, with the guest or its neighbours pushed off each site. r²SCAN relaxed every atom, from each ideal site, shaken and without symmetry. It took the PAW files Ge and P, and our own optimiser moved the atoms. Any Bader charges are critic2's, on VASP's grid, and any moments are within the PAW spheres. The plane waves had a cutoff of 350 eV, with Gaussian smearing of 0.05 eV, and energies are taken to zero width. It was relaxed on 3×3×1 k-points, and its energy is on 5×5×2. Each final structure was run with and without spin, on the coarser mesh, unless it had closed shells and a gap of over 0.4 eV, and the lower state kept. HSE06 and PBEsol repeated the main sites as single points on r²SCAN's structures, at 350 and 350 eV. The structures were scaled by 1.004 for PBEsol, which brings the pure host to that functional's own volume. HSE06 began from r²SCAN's spin, at the one k-point (¼, ¼, ¼) and with a coarser grid for the orbitals, and its energies add r²SCAN's change from those to its own mesh and grid. There is no spin–orbit coupling, and no vibration or temperature. Neighbours are listed out to 3.00 Å, or to 1.22 times the nearest one's distance if that is more. The clean fault's and the perfect crystal's values are from smaller cells, with their own meshes and cutoffs.", "known_errors": "No segregation energy has been checked against a measurement. Wider or longer cells moved ten guests' energies by 0.003 eV (3%) on average, and at most by 0.019. A search with about three times the starts, and harder shakes, changed one of 32 cases drawn at random by over 0.01 eV: an interstitial H, by 0.08. None of those guests had a lone pair. Any checks and tests that are quoted were made in another program, our DFT code, on like cells. On 33 cases in semiconductors, the two programs' segregation energies differed on average by 0.005 eV (2%) in r²SCAN and 0.004 (2%) in HSE06, and at most by 0.04 of 1.5 eV.", "doubts": ["Some of these results are doubtful; see the notes after them."], "segregation_energy_on_the_site_nearest_the_fault's_middle_eV": {"r2SCAN": -0.009, "HSE06": -0.011, "PBEsol": -0.004}, "agreement": "A method is within 0.01 of zero, so the sign is unsure. They span 0.007, or 88% of their mean size.", "lowest_site_near_the_fault": {"height_ang": -5.35, "segregation_energy_eV": {"r2SCAN": -0.031, "HSE06": -0.03, "PBEsol": -0.026}}, "sites": [{"height_ang": -1.23, "segregation_energy_eV": {"r2SCAN": -0.009, "HSE06": -0.011, "PBEsol": -0.004}, "r2SCAN": {"without_the_guest": {"stacking": "cubic", "neighbours_ang": "4 Ge at 2.459"}, "neighbours_ang": "1 Ge at 2.420, 3 Ge at 2.429", "move_off_the_site_ang": 0.01, "bader_charge_e": -0.6, "segregation_on_the_coarser_mesh_eV": -0.008}}, {"height_ang": -2.05, "segregation_energy_eV": {"r2SCAN": -0.013, "HSE06": -0.014, "PBEsol": -0.012}, "r2SCAN": {"without_the_guest": {"stacking": "hexagonal", "neighbours_ang": "3 Ge at 2.460, 1 Ge at 2.480"}, "neighbours_ang": "3 Ge at 2.429, 1 Ge at 2.461", "move_off_the_site_ang": 0.02, "bader_charge_e": -0.6, "segregation_on_the_coarser_mesh_eV": -0.013}}, {"height_ang": -4.53, "segregation_energy_eV": {"r2SCAN": -0.025}, "r2SCAN": {"without_the_guest": {"stacking": "hexagonal", "neighbours_ang": "3 Ge at 2.460, 1 Ge at 2.480"}, "neighbours_ang": "3 Ge at 2.429, 1 Ge at 2.458", "move_off_the_site_ang": 0.0, "bader_charge_e": -0.6, "segregation_on_the_coarser_mesh_eV": -0.022}}, {"height_ang": -5.35, "segregation_energy_eV": {"r2SCAN": -0.031, "HSE06": -0.03, "PBEsol": -0.026}, "r2SCAN": {"without_the_guest": {"stacking": "cubic", "neighbours_ang": "4 Ge at 2.460"}, "neighbours_ang": "4 Ge at 2.429", "move_off_the_site_ang": 0.01, "bader_charge_e": -0.6, "segregation_on_the_coarser_mesh_eV": -0.026}}, {"height_ang": -8.63, "segregation_energy_eV": {"r2SCAN": 0.001}, "r2SCAN": {"without_the_guest": {"stacking": "cubic", "neighbours_ang": "4 Ge at 2.460"}, "neighbours_ang": "4 Ge at 2.431", "move_off_the_site_ang": 0.0, "bader_charge_e": -0.6, "segregation_on_the_coarser_mesh_eV": -0.003}}, {"height_ang": -11.09, "role": "the reference", "stands_at_eV": 0.0, "r2SCAN": {"without_the_guest": {"stacking": "cubic", "neighbours_ang": "4 Ge at 2.460"}, "neighbours_ang": "4 Ge at 2.431", "move_off_the_site_ang": 0.0, "bader_charge_e": -0.6}}], "relaxation_volume_at_the_reference_from_the_cell's_pressure_r2SCAN_ang3": 2.0, "clean_fault_r2SCAN": {"energy_mJ_per_m2": 71.8, "expansion_along_the_normal_ang": 0.043, "volume_for_each_site_ang3": 22.95}, "perfect_crystal_r2SCAN": {"space_group": "Fd-3m (227)", "unstrained_cell_to_which_the_indices_refer": {"a_ang": 5.68, "b_ang": 5.68, "c_ang": 5.68, "alpha": 90.0, "beta": 90.0, "gamma": 90.0}, "bulk_modulus_at_fixed_shape_and_sites_GPa": 73, "unstrained_gap_on_its_own_denser_mesh_eV": 0.37}, "structures_r2SCAN": {"about": "The atoms are those nearest the guest, in Å from it, with z along the fault's normal.", "cell_ang": [[12.049, -6.957, 0.0], [0.0, 13.913, 0.0], [0.0, 0.0, 22.998]], "at_a_height_of_-1.23_ang": ["P 0.000 0.000 0.000", "Ge 0.001 0.000 2.420", "Ge -1.983 -1.144 -0.812", "Ge 0.000 2.289 -0.812", "Ge 1.982 -1.144 -0.812", "Ge -2.018 1.165 3.248", "Ge 0.001 -2.331 3.248", "Ge 2.019 1.165 3.248", "Ge 2.021 3.459 0.011", "Ge 4.006 0.021 0.011", "Ge -1.985 -3.480 0.011", "Ge 1.985 -3.480 0.011", "Ge -4.006 0.021 0.011", "Ge -2.021 3.459 0.012", "Ge 1.991 -1.149 -3.309", "Ge -1.992 -1.149 -3.309", "Ge -0.001 2.300 -3.309", "Ge 0.000 0.000 -4.155"], "at_the_reference": ["P 0.000 0.000 0.000", "Ge -1.985 1.146 -0.807", "Ge 0.000 0.000 2.431", "Ge 1.986 1.146 -0.807", "Ge 0.000 -2.293 -0.806", "Ge 1.987 1.147 -3.281", "Ge 0.000 -2.294 -3.281", "Ge -1.987 1.148 -3.281", "Ge 1.987 3.480 0.016", "Ge 4.007 -0.020 0.016", "Ge -2.021 -3.460 0.016", "Ge 2.021 -3.461 0.016", "Ge -4.007 -0.020 0.015", "Ge -1.986 3.480 0.015", "Ge -2.019 -1.165 3.260", "Ge 2.019 -1.165 3.260", "Ge 0.000 2.331 3.260"]}, "notes_on_the_results": {"doubts": ["In HSE06 a structure had a closed gap at its one k-point."]}, "run_times": ["r²SCAN relaxation of the perfect crystal, in VASP (2 atoms): 169 s on 16 vCPUs (AMD EPYC).", "r²SCAN relaxation of a fault, with single points of it and of the perfect crystal, in VASP (14 atoms): 325 s on 32 vCPUs (AMD EPYC).", "a search of a guest's sites and forms on the learned potential PET-MAD (168 atoms): 105 s on 16 vCPUs (AMD EPYC).", "r²SCAN runs of the wide cell without a guest, in VASP, 2 runs (168 atoms): 1,241 to 3,844 s each on 32 vCPUs (AMD EPYC).", "r²SCAN relaxation and single point of a guest at one site, in VASP, 6 runs (168 atoms): 5,434 to 12,886 s each on 32 vCPUs (AMD EPYC, Intel Xeon).", "HSE06 single points on r²SCAN's structures, in VASP, 4 runs (168 atoms): 1,550 to 2,154 s each on 32 vCPUs (AMD EPYC).", "PBEsol search for the perfect crystal's volume, in VASP (2 atoms): 15 s on 16 vCPUs (AMD EPYC).", "PBEsol single points on r²SCAN's structures, in VASP, 4 runs (168 atoms): 2,699 to 5,670 s each on 32 vCPUs (AMD EPYC, Intel Xeon)."]}